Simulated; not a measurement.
{"formula": "LiCm2RuO6", "space_group": "P2_1/c", "property": "magnetic ground state among collinear orders", "method": {"name": "r²SCAN", "program": "dft", "known_error": "On compounds of Ce, Yb and the actinides in our tests, it told rightly whether a magnet has a net moment or is an antiferromagnet in 29 of 41, and gave moments to 30 of 43 that have no magnetic order."}, "notes": ["The moments are spins alone, and a site's is that within a sphere whose radius is about 0.4 of its atom's shortest bond. That holds only a third to three quarters of a 4d or 5d ion's spin.", "A label such as O1 counts that element's sites, in the structure's order.", "The values with spin–orbit coupling rest on a further run, with no atom moved and the spins started along c. All the others leave it out.", "Nearly all the compounds of Cm from which the hull is built are copies of like elements' compounds, so a missing competing phase is likelier than usual.", "The fillings of the 5f orbitals in these states weren't compared, so some of the difference between them may not be a coupling of the spins.", "With spin–orbit coupling a gap in r²SCAN is usually too narrow, so it needn't be nearer the real one than the gap without.", "The magnetic orders were compared without spin–orbit coupling, which is strong on Ru, and can change which is lowest."], "caution": "Some of these results are doubtful; see the notes after them.", "values": {"magnetic_order": "ferrimagnetic", "kind_of_order_is_decided_in_this_method": true, "net_moment_μB_per_formula_unit": 11.0, "magnetisation_T": 1.09, "site_moments_μB": {"Cm": 6.31, "Ru": -1.5, "O1": -0.12, "O2": -0.12, "O3": -0.11}, "with_spin_orbit": {"sizes_of_spin_moments_μB": {"Cm": 6.12, "Ru": 1.47}, "net_spin_moment_μB_per_formula_unit": 10.68}, "without_it_on_the_same_k_points": {"sizes_of_spin_moments_μB": {"Cm": 6.31, "Ru": 1.5}, "net_spin_moment_μB_per_formula_unit": 11.0}, "list_of_orders": [{"order": "the ground state's order (spins opposed in all of the Cm–Ru pairs at 3.14 Å, all at 3.28 Å, all at 3.39 Å, none of the Cm–Cm pairs at 5.13 Å and none at 5.17 Å)", "energy_meV_per_magnetic_atom": -71}, {"order": "spins opposed in all of the Cm–Ru pairs at 3.14 Å, all at 3.28 Å, none at 3.39 Å, all of the Cm–Cm pairs at 5.13 Å and none at 5.17 Å", "energy_meV_per_magnetic_atom": -65}, {"order": "spins opposed in half of the Cm–Ru pairs at 3.14 Å, all at 3.28 Å, all at 3.39 Å, half of the Cm–Cm pairs at 5.13 Å and half at 5.17 Å", "energy_meV_per_magnetic_atom": -61}, {"order": "spins opposed in all of the Cm–Ru pairs at 3.14 Å, none at 3.28 Å, none at 3.39 Å, all of the Cm–Cm pairs at 5.13 Å and all at 5.17 Å", "energy_meV_per_magnetic_atom": -50}, {"order": "parallel spins", "energy_meV_per_magnetic_atom": 0}]}, "structure": {"cell": {"a": 5.362, "b": 5.766, "c": 9.281, "beta": 124.59}, "sites": [["Li", "2a", 0, 0, 0], ["Cm", "4e", 0.2306, 0.0748, 0.7485], ["Ru", "2d", 0.5, 0, 0.5], ["O", "4e", 0.1519, 0.1827, 0.4514], ["O", "4e", 0.2678, 0.7105, 0.4446], ["O", "4e", 0.3574, 0.0324, 0.2549]], "relaxed_in": "r²SCAN", "starting_structure": "a guess, made by putting other elements into another crystal's structure, with its cell estimated from like compounds, by learned potentials and a fit to DFT's volumes"}, "ground_state": {"method": "r²SCAN", "program": "dft", "energy_above_hull_meV_per_atom": 0}, "notes_on_the_results": {"notes": ["By their coarse meshes of k-points, the list's energies can be several meV off.", "Spins are opposed in all of the Cm–Ru pairs at 3.12 Å and in all at 3.25 Å. The pairs that O bridges at over 140° are Cm–O–Cm at 5.06 Å (155°) and 5.11 Å (155°), all parallel.", "This is the lowest state found from 21 collinear starts. The list's distances and energies, per Cm or Ru atom, are from rougher runs with fewer k-points, on the structure relaxed from parallel spins. With the two compared states relaxed and with the full k-points, this state lies 80 meV per Cm or Ru atom below parallel spins. The list leaves out further states, from −59 up.", "Without a U, the gap in r²SCAN of a compound with moments on an open d shell can be several times too narrow."]}}